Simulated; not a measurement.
{"material": "Im-3m Ta(110) on P6₃/mmc Mg₃BN₃(10-10)", "family": "metals on semiconductors and insulators", "design": {"substrate": "Mg3BN3", "film": "Ta", "fit": 1}, "method": "One abrupt interface between two stoichiometric slabs in vacuum, at 0 K, with the film strained to the substrate. Indices are on the axes of each space group's standard setting. Each crystal was relaxed beforehand in r²SCAN+rVV10 in VASP. The learned potential PET-MAD ranked its faces and endings, and with D3 chose the arrangement, and but for magnetic metals and some other magnets set the film's thinning and inner displacements and each slab's far face, which DFT holds as they are. r²SCAN+rVV10 in our DFT code (PAW, 480 eV, dipole correction) relaxed up to 6 Å on each side of the interface, and the same atoms of each slab alone, for up to three pairs of endings. The values are those of the pair with the highest work of separation less the cost of its two cuts, which is the potential's less what the bare slabs gain in DFT. Band edges are those of the unstrained bulk crystals in HSE06, plus any spin–orbit shift from r²SCAN in VASP, lined up by the atoms' potentials in each slab's middle, and followed to the interface along any field there.", "check_against_measurements": {"summary": "The barriers were compared with published measurements on 249 pairs, whatever face was measured and with a pair's two barriers related by its measured gap, and were 0.45 eV off for electrons and 0.53 for holes (root mean square), with the largest misses on wide gaps. Their differences between two substrates under one metal beat predicting none, though for electrons only narrowly without the gaps of over 5 eV, but those between two metals on one substrate didn't: they were 0.44 eV off against 0.38, though 70% of those measured at 0.2 eV or more had the right sign. The works were compared with those of 62 pairs, mostly from liquid drops on ceramics or glass and then raised by 28% (the median by which the solid metals' calculated surface energies exceed their liquids' measured surface tensions), and were 0.76 J/m² too high on average, most of all on nitrides, SiC and diamond, and their differences were worse than predicting none (1.04 against 0.54 J/m²). The dipole is unchecked. Where two metals' barriers were calculated to differ by 0.65 eV or more, the measured difference was typically a third of that, so a ranking of metals is the calculation's, and may not hold in real contacts. The 25 electron barriers that were calculated at 0.6 eV or less, with 1.5 eV or more for holes, were 0.5 eV too low on average. About a fifth of the library was added after this comparison: most of its magnets, ordered alloys and semimetals, every crystal of over 24 atoms, and those with Pr, Nd or a noble gas. Eleven electron barriers with those metals, seven of them Cr's, were then 0.77 eV off, or 0.43 without Cr on BN, which was 2.2 eV too low. Three more were stopped unfinished.", "properties": {"electron barrier": {"bar": "missed, with an error in a change of substrate of 0.63 eV, against a bar of 0.40 and 1.31 for predicting no change", "least_change_taken_as_resolved": "0.65 eV"}, "hole barrier": {"bar": "missed, with an error in a change of substrate of 0.80 eV, against a bar of 0.40 and 1.71 for predicting no change", "least_change_taken_as_resolved": "0.8 eV"}}, "failed": {"a barrier's change between two metals on one substrate": "an error of 0.44 eV, against a bar of 0.40 and 0.38 for predicting no change", "work of separation": "an error in a change of 1.04 J/m², against a bar of 0.45 and 0.54 for predicting no change"}}, "known_limit": "Against measurements of liquid metals on crystals with a gap, this method's works of separation did worse than predicting no change. They are those of ideal, clean faces, and can be many times the measured ones, above all on diamond, SiC and nitrides.", "warnings": ["Nothing tests how far the two crystals would react in time, or whether this interface could be grown. Other faces, endings or oxygen contents can give very different values."], "substrate": {"formula": "Mg3BN3", "space_group": "P6_3/mmc", "lattice_lengths_A": [3.521, 3.521, 15.99], "face": "(10-10)", "cells_in_the_ending": 1, "outer_planes_before_relaxing": "Mg₂N, Mg₂B₂N₄ at 1.0 Å, Mg₂N at 2.0 Å", "on_the_relaxed_bare_face": "each element's outermost atom lies at a depth of 0.0 Å for N, 0.0 Å for Mg and 0.9 Å for B", "hse06_gap_eV": 2.58, "r2scan_rvv10_gap_without_spin_orbit_coupling_eV": 1.81, "spin_orbit_coupling_included": false, "bare_ionisation_energy_eV": 4.66, "bare_electron_affinity_eV": 2.08}, "film": {"formula": "Ta", "space_group": "Im-3m", "lattice_lengths_A": [3.294, 3.294, 3.294], "face": "(110)", "cells_in_the_ending": 1, "outer_planes_before_relaxing": "Ta, Ta at 2.3 Å", "note": "The lattice lengths are the unstrained crystal's, and the bare levels the strained film's.", "bare_work_function_eV": 4.99}, "fit": "15 cells of Ta(110) on 2 of Mg₃BN₃(10-10), with [3-3-1] along [1-210], in 112.6 Å² and 243 atoms; the film is strained by −0.1% and −2.1% in the plane and +1.2% along its normal", "values": {"electron_barrier_eV": 0.67, "hole_barrier_eV": 1.91, "work_of_separation_J_per_m2": 2.14, "shortest_distance_across_A": 1.94, "interface_dipole_eV": 2.25}, "standard_errors": {}, "definitions": {"electron_barrier_eV": "The substrate's conduction edge less the Fermi level.", "hole_barrier_eV": "The Fermi level less the substrate's valence edge.", "work_of_separation_J_per_m2": "The energy to part the interface into two relaxed slabs, with the film still strained.", "shortest_distance_across_A": "The shortest distance between an atom of the substrate and one of the film.", "interface_dipole_eV": "How far joining raises the film's levels against the substrate's, from where a common vacuum level puts them."}, "search": ["the learned potential PET-MAD, with D3's dispersion, relaxed 32 placings, and has a work of separation of 2.33 J/m² for this one", "Mg₃BN₃ ends, before relaxing and in one cell of its face, in Mg₂N, Mg₂B₂N₄ at 1.0 Å, Mg₂N at 2.0 Å"], "other_endings": [], "bonding": "shortest distance across 1.94 Å (Ta–N, the film's atom first); contacts within 1.17 times their covalent radii and 0.7 Å of both atoms' shortest: Ta–N 8.9 per nm² at 1.94–2.65 Å, Ta–B 9.8 per nm² at 2.37–2.94 Å, Ta–Mg 12.4 per nm² at 2.80–3.59 Å", "structure": {"cell_A": [[-7.042, 0.0, 0.0], [-3.521, -15.99, 0.0], [0.0, 0.0, 43.2]], "symbols": "Mg Mg N Mg Mg B B N N N N Mg Mg N Mg Mg N Mg Mg B B N N N N Mg Mg N Mg Mg N Mg Mg B B N N N N Mg Mg N Mg Mg N Mg Mg B B N N N N Mg Mg N Mg Mg N Mg Mg B B N N N N Mg Mg N Mg Mg N Mg Mg B B N N N N Mg Mg N Mg Mg N Mg Mg B B N N N N Mg Mg N Mg Mg N Mg Mg B B N N N N Mg Mg N Mg Mg N Mg Mg B B N N N N Mg Mg N Mg Mg N Mg Mg B B N N N N Mg Mg N Mg Mg N Mg Mg B B N N N N Mg Mg N Mg Mg N Mg Mg B B N N N N Mg Mg N Ta Ta Ta Ta Ta Ta Ta Ta Ta Ta Ta Ta Ta Ta Ta Ta Ta Ta Ta Ta Ta Ta Ta Ta Ta Ta Ta Ta Ta Ta Ta Ta Ta Ta Ta Ta Ta Ta Ta Ta Ta Ta Ta Ta Ta Ta Ta Ta Ta Ta Ta Ta Ta Ta Ta Ta Ta Ta Ta Ta Ta Ta Ta Ta Ta Ta Ta Ta Ta Ta Ta Ta Ta Ta Ta", "substrate_atoms": 168, "positions_from_the_learned_potential_A": [[-3.52, -13.96, 7.57], [-3.52, -10.02, 7.58], [-3.52, -11.99, 7.57], [-5.28, -4.01, 8.64], [-5.28, -12.0, 8.5], [-1.76, -0.12, 8.43], [-5.28, -7.86, 8.43], [-5.28, -1.43, 8.58], [-5.28, -14.75, 8.36], [-5.28, -9.22, 8.36], [-5.28, -6.55, 8.58], [-3.52, -1.94, 9.5], [-3.52, -6.06, 9.51], [-3.52, -4.0, 9.49], [-5.28, -14.05, 10.47], [-5.28, -9.94, 10.47], [-5.28, -11.99, 10.52], [-3.52, -4.0, 11.54], [-3.52, -11.99, 11.53], [-7.04, -0.01, 11.53], [-3.52, -7.99, 11.53], [-3.52, -1.35, 11.56], [-3.52, -14.66, 11.5], [-3.52, -9.33, 11.5], [-3.52, -6.65, 11.56], [-5.28, -1.96, 12.54], [-5.28, -6.03, 12.54], [-5.28, -4.0, 12.54], [-7.04, -14.03, 13.56], [-7.04, -9.96, 13.56], [-7.04, -11.99, 13.56], [-5.28, -4.0, 14.57], [-5.28, -11.99, 14.57], [-1.76, 0.0, 14.57], [-5.28, -8.0, 14.57], [-5.28, -1.34, 14.57], [-5.28, -14.65, 14.57], [-5.28, -9.33, 14.57], [-5.28, -6.66, 14.57], [-3.52, -1.96, 15.59], [-3.52, -6.03, 15.59], [-3.52, -4.0, 15.59], [-5.28, -14.03, 16.61], [-5.28, -9.96, 16.61], [-5.28, -11.99, 16.61], [-3.52, -4.0, 17.62], [-3.52, -11.99, 17.62], [-0.0, 0.0, 17.62], [-3.52, -8.0, 17.62], [-3.52, -1.34, 17.62], [-3.52, -14.65, 17.62], [-3.52, -9.33, 17.62], [-3.52, -6.66, 17.62], [-5.28, -1.96, 18.64], [-5.28, -6.03, 18.64], [-5.28, -4.0, 18.64], [-7.06, -14.01, 19.65], [-6.99, -9.96, 19.66], [-7.03, -11.99, 19.65], [-5.31, -4.0, 20.69], [-5.29, -12.1, 20.68], [-5.28, -15.93, 20.68], [-5.32, -7.95, 20.7], [-5.23, -1.37, 20.63], [-5.27, -14.6, 20.74], [-5.28, -9.29, 20.7], [-5.36, -6.61, 20.65], [-3.49, -1.92, 21.57], [-3.53, -6.14, 21.55], [-3.5, -4.06, 21.7], [-5.28, -14.07, 22.84], [-5.33, -9.96, 22.72], [-5.34, -12.03, 22.7], [-7.27, -4.26, 23.75], [-7.01, -12.13, 23.78], [-3.47, -0.12, 24.25], [-7.02, -7.77, 24.3], [-6.86, -0.66, 23.26], [-7.11, -14.74, 23.85], [-6.88, -9.11, 23.86], [-7.13, -6.43, 23.72], [-5.44, -1.88, 24.05], [-5.09, -5.98, 23.99], [-5.31, -3.93, 24.23], [-7.05, -13.96, 7.57], [-7.04, -10.02, 7.58], [-7.05, -11.99, 7.57], [-1.76, -4.01, 8.64], [-8.81, -12.0, 8.5], [-5.28, -0.12, 8.43], [-1.76, -7.86, 8.43], [-1.76, -1.43, 8.58], [-8.81, -14.75, 8.36], [-8.8, -9.22, 8.36], [-1.76, -6.55, 8.58], [-7.04, -1.94, 9.5], [-7.04, -6.06, 9.51], [-7.04, -4.0, 9.49], [-8.8, -14.05, 10.47], [-8.8, -9.94, 10.47], [-8.8, -11.99, 10.52], [-7.04, -4.0, 11.54], [-7.04, -11.99, 11.53], [-3.52, -0.01, 11.53], [-7.04, -7.99, 11.53], [-7.04, -1.35, 11.56], [-7.04, -14.66, 11.5], [-7.04, -9.33, 11.5], [-7.04, -6.65, 11.56], [-1.76, -1.96, 12.54], [-1.76, -6.03, 12.54], [-1.76, -4.0, 12.54], [-3.52, -14.03, 13.56], [-3.52, -9.96, 13.56], [-3.52, -11.99, 13.56], [-1.76, -4.0, 14.57], [-8.8, -11.99, 14.57], [-5.28, 0.0, 14.57], [-1.76, -8.0, 14.57], [-1.76, -1.34, 14.57], [-8.8, -14.65, 14.57], [-8.8, -9.33, 14.57], [-1.76, -6.66, 14.57], [-7.04, -1.96, 15.59], [-7.04, -6.03, 15.59], [-7.04, -4.0, 15.59], [-8.8, -14.03, 16.61], [-8.8, -9.96, 16.61], [-8.8, -11.99, 16.61], [-7.04, -4.0, 17.62], [-7.04, -11.99, 17.62], [-3.52, 0.0, 17.62], [-7.04, -8.0, 17.62], [-7.04, -1.34, 17.62], [-7.04, -14.65, 17.62], [-7.04, -9.33, 17.62], [-7.04, -6.66, 17.62], [-1.76, -1.96, 18.64], [-1.76, -6.03, 18.64], [-1.76, -4.0, 18.64], [-3.47, -14.01, 19.67], [-3.55, -9.96, 19.69], [-3.51, -11.99, 19.69], [-1.77, -3.99, 20.64], [-8.77, -11.86, 20.69], [-5.25, -0.03, 20.68], [-8.79, -8.06, 20.71], [-1.77, -1.28, 20.62], [-8.78, -14.69, 20.69], [-8.78, -9.39, 20.76], [-1.76, -6.72, 20.64], [-7.03, -1.85, 21.55], [-7.1, -6.03, 21.62], [-7.12, -3.93, 21.74], [-8.73, -14.04, 22.7], [-8.66, -9.94, 22.9], [-8.68, -11.98, 22.71], [-3.38, -3.64, 23.65], [-3.49, -11.99, 23.51], [-10.4, -15.54, 24.18], [-3.66, -8.46, 24.15], [-3.45, -1.43, 23.65], [-3.42, -14.14, 23.9], [-3.54, -9.85, 23.89], [-3.74, -7.34, 23.28], [-1.41, -1.51, 24.12], [-2.11, -6.57, 24.16], [-1.84, -3.43, 24.98], [-3.3, -1.84, 35.63], [-2.95, -3.44, 33.4], [-3.3, -1.84, 31.01], [-2.94, -3.41, 28.66], [-3.31, -1.74, 26.15], [-5.17, -3.97, 35.63], [-4.83, -5.57, 33.4], [-5.18, -3.97, 31.01], [-4.81, -5.59, 28.68], [-5.19, -3.99, 26.16], [-5.88, -0.77, 35.63], [-5.53, -2.37, 33.4], [-5.89, -0.77, 31.01], [-5.52, -2.35, 28.69], [-5.89, -0.62, 26.52], [-0.71, -2.9, 35.63], [-7.41, -4.5, 33.4], [-0.72, -2.9, 31.01], [-7.4, -4.55, 28.67], [-7.66, -2.84, 26.55], [-2.59, -5.04, 35.63], [-2.25, -6.63, 33.4], [-2.6, -5.03, 31.01], [-2.25, -6.65, 28.7], [-2.53, -4.92, 26.41], [-4.47, -7.17, 35.63], [-4.12, -8.77, 33.4], [-4.48, -7.17, 31.01], [-4.11, -8.79, 28.66], [-4.44, -7.25, 26.44], [-6.35, -9.3, 35.63], [-6.0, -10.9, 33.4], [-6.36, -9.3, 31.01], [-6.03, -10.88, 28.62], [-6.47, -9.4, 25.93], [-7.05, -6.1, 35.63], [-6.71, -7.7, 33.4], [-7.06, -6.1, 31.01], [-6.69, -7.74, 28.62], [-7.04, -6.27, 26.22], [-1.89, -8.23, 35.63], [-8.58, -9.83, 33.4], [-1.9, -8.23, 31.01], [-8.6, -9.87, 28.65], [-1.86, -8.25, 26.52], [-3.77, -10.36, 35.63], [-3.42, -11.96, 33.4], [-3.77, -10.36, 31.01], [-3.43, -11.96, 28.55], [-3.74, -10.17, 25.95], [-5.64, -12.5, 35.63], [-5.3, -14.1, 33.4], [-5.65, -12.5, 31.01], [-5.31, -14.05, 28.64], [-5.58, -12.36, 26.44], [-7.52, -14.63, 35.63], [-3.65, -0.24, 33.4], [-7.53, -14.63, 31.01], [-3.67, -0.2, 28.61], [-7.45, -14.53, 25.96], [-8.23, -11.43, 35.63], [-7.88, -13.03, 33.4], [-8.23, -11.43, 31.01], [-7.86, -13.04, 28.64], [-8.34, -11.57, 26.45], [-3.06, -13.56, 35.63], [-9.76, -15.16, 33.4], [-3.07, -13.56, 31.01], [-9.78, -15.12, 28.68], [-3.16, -13.78, 25.95], [-4.94, -15.7, 35.63], [-1.07, -1.3, 33.4], [-4.95, -15.69, 31.01], [-1.07, -1.26, 28.74], [-5.01, -15.72, 26.51]], "relaxed_positions_A": [[-3.52, -13.96, 7.57], [-3.52, -10.02, 7.58], [-3.52, -11.99, 7.57], [-5.28, -4.01, 8.64], [-5.28, -12.0, 8.5], [-1.76, -0.12, 8.43], [-5.28, -7.86, 8.43], [-5.28, -1.43, 8.58], [-5.28, -14.75, 8.36], [-5.28, -9.22, 8.36], [-5.28, -6.55, 8.58], [-3.52, -1.94, 9.5], [-3.52, -6.06, 9.51], [-3.52, -4.0, 9.49], [-5.28, -14.05, 10.47], [-5.28, -9.94, 10.47], [-5.28, -11.99, 10.52], [-3.52, -4.0, 11.54], [-3.52, -11.99, 11.53], [-7.04, -0.01, 11.53], [-3.52, -7.99, 11.53], [-3.52, -1.35, 11.56], [-3.52, -14.66, 11.5], [-3.52, -9.33, 11.5], [-3.52, -6.65, 11.56], [-5.28, -1.96, 12.54], [-5.28, -6.03, 12.54], [-5.28, -4.0, 12.54], [-7.04, -14.03, 13.56], [-7.04, -9.96, 13.56], [-7.04, -11.99, 13.56], [-5.28, -4.0, 14.57], [-5.28, -11.99, 14.57], [-1.76, 0.0, 14.57], [-5.28, -8.0, 14.57], [-5.28, -1.34, 14.57], [-5.28, -14.65, 14.57], [-5.28, -9.33, 14.57], [-5.28, -6.66, 14.57], [-3.52, -1.96, 15.59], [-3.52, -6.03, 15.59], [-3.52, -4.0, 15.59], [-5.28, -14.03, 16.61], [-5.28, -9.96, 16.61], [-5.28, -11.99, 16.61], [-3.52, -4.0, 17.62], [-3.52, -11.99, 17.62], [0.0, 0.0, 17.62], [-3.52, -8.0, 17.62], [-3.52, -1.34, 17.62], [-3.52, -14.65, 17.62], [-3.52, -9.33, 17.62], [-3.52, -6.66, 17.62], [-5.28, -1.96, 18.64], [-5.28, -6.03, 18.64], [-5.28, -4.0, 18.64], [-7.06, -14.02, 19.67], [-7.0, -9.96, 19.67], [-7.03, -11.99, 19.66], [-5.3, -4.01, 20.7], [-5.29, -12.09, 20.71], [-5.28, -15.94, 20.68], [-5.32, -7.96, 20.7], [-5.24, -1.37, 20.62], [-5.27, -14.61, 20.73], [-5.29, -9.29, 20.72], [-5.35, -6.61, 20.64], [-3.5, -1.92, 21.59], [-3.52, -6.16, 21.57], [-3.49, -4.06, 21.71], [-5.27, -14.09, 22.85], [-5.33, -9.95, 22.78], [-5.34, -12.04, 22.74], [-7.26, -4.27, 23.72], [-7.02, -12.14, 23.82], [-3.5, -0.15, 24.3], [-7.02, -7.74, 24.35], [-6.88, -0.67, 23.28], [-7.08, -14.76, 23.9], [-6.93, -9.09, 23.9], [-7.15, -6.42, 23.72], [-5.44, -1.87, 24.1], [-5.11, -6.01, 24.03], [-5.32, -3.93, 24.3], [-7.05, -13.96, 7.57], [-7.04, -10.02, 7.58], [-7.05, -11.99, 7.57], [-1.76, -4.01, 8.64], [-8.81, -12.0, 8.5], [-5.28, -0.12, 8.43], [-1.76, -7.86, 8.43], [-1.76, -1.43, 8.58], [-8.81, -14.75, 8.36], [-8.8, -9.22, 8.36], [-1.76, -6.55, 8.58], [-7.04, -1.94, 9.5], [-7.04, -6.06, 9.51], [-7.04, -4.0, 9.49], [-8.8, -14.05, 10.47], [-8.8, -9.94, 10.47], [-8.8, -11.99, 10.52], [-7.04, -4.0, 11.54], [-7.04, -11.99, 11.53], [-3.52, -0.01, 11.53], [-7.04, -7.99, 11.53], [-7.04, -1.35, 11.56], [-7.04, -14.66, 11.5], [-7.04, -9.33, 11.5], [-7.04, -6.65, 11.56], [-1.76, -1.96, 12.54], [-1.76, -6.03, 12.54], [-1.76, -4.0, 12.54], [-3.52, -14.03, 13.56], [-3.52, -9.96, 13.56], [-3.52, -11.99, 13.56], [-1.76, -4.0, 14.57], [-8.8, -11.99, 14.57], [-5.28, 0.0, 14.57], [-1.76, -8.0, 14.57], [-1.76, -1.34, 14.57], [-8.8, -14.65, 14.57], [-8.8, -9.33, 14.57], [-1.76, -6.66, 14.57], [-7.04, -1.96, 15.59], [-7.04, -6.03, 15.59], [-7.04, -4.0, 15.59], [-8.8, -14.03, 16.61], [-8.8, -9.96, 16.61], [-8.8, -11.99, 16.61], [-7.04, -4.0, 17.62], [-7.04, -11.99, 17.62], [-3.52, 0.0, 17.62], [-7.04, -8.0, 17.62], [-7.04, -1.34, 17.62], [-7.04, -14.65, 17.62], [-7.04, -9.33, 17.62], [-7.04, -6.66, 17.62], [-1.76, -1.96, 18.64], [-1.76, -6.03, 18.64], [-1.76, -4.0, 18.64], [-3.48, -14.02, 19.68], [-3.55, -9.95, 19.7], [-3.51, -11.99, 19.69], [-1.77, -3.98, 20.65], [-8.77, -11.87, 20.72], [-5.26, -0.03, 20.68], [-8.79, -8.07, 20.69], [-1.77, -1.29, 20.61], [-8.79, -14.68, 20.71], [-8.78, -9.4, 20.76], [-1.75, -6.72, 20.62], [-7.03, -1.84, 21.57], [-7.11, -6.05, 21.62], [-7.1, -3.93, 21.72], [-8.76, -14.06, 22.75], [-8.69, -9.93, 22.91], [-8.7, -11.98, 22.74], [-3.39, -3.65, 23.68], [-3.5, -11.99, 23.59], [-10.4, -15.58, 24.25], [-3.66, -8.42, 24.21], [-3.45, -1.45, 23.65], [-3.45, -14.18, 23.98], [-3.55, -9.82, 23.96], [-3.72, -7.33, 23.28], [-1.43, -1.53, 24.14], [-2.13, -6.53, 24.21], [-1.78, -3.47, 24.98], [-3.28, -1.82, 35.68], [-2.93, -3.42, 33.45], [-3.29, -1.82, 31.06], [-2.92, -3.4, 28.73], [-3.3, -1.73, 26.26], [-5.16, -3.96, 35.68], [-4.81, -5.56, 33.45], [-5.16, -3.96, 31.06], [-4.8, -5.59, 28.75], [-5.17, -4.01, 26.24], [-5.86, -0.76, 35.68], [-5.51, -2.36, 33.45], [-5.87, -0.76, 31.06], [-5.51, -2.34, 28.74], [-5.89, -0.61, 26.56], [-0.7, -2.89, 35.68], [-7.39, -4.49, 33.45], [-0.7, -2.89, 31.06], [-7.37, -4.53, 28.74], [-7.65, -2.84, 26.56], [-2.57, -5.02, 35.68], [-2.23, -6.62, 33.45], [-2.58, -5.02, 31.06], [-2.22, -6.62, 28.74], [-2.54, -4.9, 26.47], [-4.45, -7.15, 35.68], [-4.11, -8.75, 33.45], [-4.46, -7.15, 31.06], [-4.12, -8.77, 28.72], [-4.44, -7.22, 26.51], [-6.33, -9.29, 35.68], [-5.98, -10.89, 33.45], [-6.34, -9.29, 31.06], [-6.02, -10.87, 28.67], [-6.46, -9.36, 25.99], [-7.03, -6.09, 35.68], [-6.69, -7.69, 33.45], [-7.04, -6.09, 31.06], [-6.69, -7.75, 28.67], [-7.03, -6.26, 26.3], [-1.87, -8.22, 35.68], [-8.57, -9.82, 33.45], [-1.88, -8.22, 31.06], [-8.59, -9.86, 28.71], [-1.86, -8.26, 26.52], [-3.75, -10.35, 35.68], [-3.4, -11.95, 33.45], [-3.76, -10.35, 31.06], [-3.42, -11.95, 28.61], [-3.76, -10.18, 26.03], [-5.63, -12.48, 35.68], [-5.28, -14.08, 33.45], [-5.63, -12.48, 31.06], [-5.29, -14.05, 28.7], [-5.59, -12.36, 26.49], [-7.5, -14.62, 35.68], [-3.64, -0.23, 33.45], [-7.51, -14.62, 31.06], [-3.63, -0.17, 28.66], [-7.46, -14.54, 26.03], [-8.21, -11.42, 35.68], [-7.86, -13.02, 33.45], [-8.22, -11.42, 31.06], [-7.86, -13.03, 28.68], [-8.34, -11.54, 26.49], [-3.04, -13.55, 35.68], [-9.74, -15.15, 33.45], [-3.05, -13.55, 31.06], [-9.75, -15.11, 28.74], [-3.13, -13.73, 26.03], [-4.92, -15.68, 35.68], [-1.05, -1.29, 33.45], [-4.93, -15.68, 31.06], [-1.06, -1.26, 28.78], [-5.0, -15.69, 26.5]], "largest_force_eV_per_A": 0.067}, "run_times": ["structure search with the learned potential PET-MAD and D3 (243 atoms): 917 s on 16 vCPUs (AMD EPYC).", "r²SCAN+rVV10 potentials and edges of a bulk crystal in our DFT code (14 atoms): 5 s on 16 vCPUs (AMD EPYC).", "HSE06 band edges of a bulk crystal in our DFT code (14 atoms): 7 s on 16 vCPUs (AMD EPYC).", "r²SCAN+rVV10 relaxation of a slab in our DFT code, 3 runs (75 to 243 atoms): 96 to 719 s each on 16 vCPUs (AMD EPYC).", "r²SCAN+rVV10 single point of a slab in our DFT code (243 atoms): 223 s on 60 vCPUs (AMD EPYC).", "r²SCAN+rVV10 single point of a slab in our DFT code, 2 runs (75 to 168 atoms): 161 to 187 s each on 16 vCPUs (AMD EPYC, Intel Xeon)."]}